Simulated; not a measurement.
{"formula": "Bi3TiTaO9", "space_group": "P2_1", "property": "band gap", "method": {"name": "HSE06, without phonons or spin–orbit coupling, but for the values that name the coupling", "program": "dft"}, "notes": ["HSE06's band edges were sought on its k-mesh, at points where the ground state's bands lie at or near their edges, and where its own levels pointed to a narrower gap. So a place that symmetry doesn't fix is usually taken from those bands, and is only rough.", "The change that spin–orbit coupling makes to the gap is from HSE06 made self-consistent with it.", "Coordinates of k are in the reciprocal axes of the conventional cell."], "values": {"band_gap_eV": 4.09, "gap_type": "indirect", "valence_top_at": "near k = (0.24, 0, −0.16)", "conduction_bottom_at": "zone-boundary point k = (0, 0, 0.5)", "least_direct_gap_eV": 4.29, "least_direct_gap_at": "zone-boundary point k = (0, 0, 0.5)", "band_gap_with_spin_orbit_eV": 3.6, "least_direct_gap_with_spin_orbit_eV": 3.8}, "structure": {"cell": {"a": 5.39, "b": 5.445, "c": 12.974, "beta": 101.76}, "sites": [["Bi", "2a", 0.0257, 0, 0.1004], ["Bi", "2a", 0.2587, 0.0091, 0.501], ["Bi", "2a", 0.428, 0.9932, 0.8985], ["Ti", "2a", 0.3341, 0.5609, 0.6762], ["Ta", "2a", 0.1654, 0.5642, 0.3262], ["O", "2a", 0.0316, 0.5666, 0.1822], ["O", "2a", 0.0321, 0.7985, 0.631], ["O", "2a", 0.0965, 0.2993, 0.6324], ["O", "2a", 0.2395, 0.77, 0.9994], ["O", "2a", 0.2605, 0.2704, 0.9995], ["O", "2a", 0.3236, 0.6019, 0.4973], ["O", "2a", 0.3406, 0.5747, 0.8136], ["O", "2a", 0.3678, 0.8788, 0.3295], ["O", "2a", 0.4702, 0.3763, 0.3309]], "relaxed_in": "r²SCAN", "starting_structure": "a guess, made by putting other elements into another crystal's structure, and relaxing or resizing it with learned potentials"}, "ground_state": {"method": "r²SCAN", "program": "dft", "energy_above_hull_meV_per_atom": 0, "band_gap_eV": 3.09, "band_gap_with_spin_orbit_eV": 2.8, "magnetic_order": "none"}, "notes_on_the_results": {"on_the_method": {"known_error": "In our tests on 35 oxides of early transition metals to which it gave over 4 eV, HSE06's gap was always wider than the measured one, mostly an edge of absorption, by 1.0 eV on average."}}, "run_times": {"this_property": ["HSE06 single point with band energies, 2 runs (28 atoms): 60 s (12 k-points, bands at 4 k-points) and 2.2 min (18 k-points, bands at 9 k-points) on 16 vCPUs (AMD EPYC).", "HSE06+SOC single point with band energies (28 atoms, 12 k-points, bands at 4 k-points): 5.5 min on 32 vCPUs (AMD EPYC).", "Together these used 3.8 vCPU-hours."]}}